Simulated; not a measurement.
{"capacitor": "A film of tetragonal (P4₂/nmc) ZrO₂ (100), 8 cation planes thick, at the polar bulk's lattice, between Ti-ended TiN(111) electrodes", "model": "It's a periodic stack at 0 K, which starts as one domain with abrupt, coherent interfaces, though the search may move their outermost anions. One slab of the electrode joins the film's top to the next image's bottom, which shorts the capacitor. The cell's area is 80.0 Å², each plane has 6 of the film's cations, and the electrodes are strained onto it. Below, the bulk is a crystal that is held at the film's lattice in the plane, and relaxed across it. Unless a change is named, the film starts stoichiometric, with each face ending in half of a plane of O, one for each outermost cation. The face's indices are those of the fluorite's cube, and the fourfold axis lies in the plane, along the polar bulk's long axis. Polarisation is counted from the cubic fluorite's, with every O kept between its two planes of cations.", "method": "Plane-wave PAW DFT in VASP 6.6.1 at 520 eV, with 2 irreducible k-points, Gaussian smearing of 0.15 eV and no spin. For each face the learned potential PET-MAD proposed structures, from a basin-hopping search of the registry and the outermost atoms' places, at one orientation of the electrode. Where it found several low ones, they were ranked by three DFT steps each, in a film of 6 cation planes whose middle was held as in the bulk. The whole stack's atoms and its third cell vector were then relaxed in r²SCAN+rVV10, with PET-MAD proposing the steps. Every other method is a single point on that structure. A barrier is the distance from the Fermi level to the film's band edge, extrapolated to its outermost cations along the straight line of the electrostatic potential at its middle's atoms, whose slope is the field. In a polar (001) fluorite that line is fitted with a tail from each face, which falls to 31% a plane, so its field is the one that the middle would have without the faces' distortions. r²SCAN+rVV10's edges are those of a crystal that repeats the film's middle, on a Γ-centred mesh and without spin–orbit coupling. Each other method's edges are those, moved by its difference from r²SCAN+rVV10 in the bulk. r²SCAN+rVV10, PBEsol, LDA and RPBE, whose gaps are too small, are each self-consistent in the whole stack, as is TASK, whose gap is wider. The values with HSE06's edges keep r²SCAN+rVV10's potential and Fermi level in the stack. The polarisation is the Berry phase of the crystal that repeats the middle, and the displacement field adds the electrons' response to the film's field, by PBEsol's optical permittivity. A layer's offset is null where it lacks a fifth or more of the bulk's anions. A contact is a pair within 1.2 times the sum of its covalent radii, and isn't a bond where anions lie between two metals.", "known_errors": "These ideal interfaces miss our marks against measured ones, which are rough, oxidised and full of defects. Our 52 barriers with HSE06's edges are a mean of 0.6 eV (28%) off, counting three that we couldn't calculate as wholly wrong, and their changes between electrodes 0.47 eV (94%), with 71% of signs right. In GaN the Fermi level always came out too near the valence band, by up to 1.2 eV. In our own tests, HSE06 in the whole stack differed from its edges alone by a mean of 0.15 eV, and by up to 0.7 (25%). An electrode twice as thick moved two stacks' barriers by up to 0.07 eV (3%), and Quantum ESPRESSO matched VASP's PBEsol barriers to a mean of 0.01 eV (under 1%). These energies have no measured values to be checked against. Faces of nearly the same energy can have very different barriers, and the search can miss a lower one. Between HfO₂, Hf₀.₅Zr₀.₅O₂ and ZrO₂ on one electrode, beyond the usual shift between those films, 30% of the barriers differed by over 0.25 eV (14% of their mean), and the worst by 2.5 eV, which can reverse the change on switching. So such a difference may come from the face that was found, and not from the film or electrode.", "numerical_checks": "The relaxation took 9 DFT points, and left a largest force of 0.018 eV/Å. A single point with spin ended with moments of up to 0.28 µB, on Ti, and an energy 0.160 eV a cell lower. A finer k-mesh moves PBEsol's barriers by up to 0.008 eV (0.2% of its gap), and the voltage across the film from 0.006 to 0.007 V. Spin moves r²SCAN+rVV10's barriers by up to 0.027 eV (0.6% of its gap), and the voltage across the film from 0.006 to 0.006 V.", "doubts": ["Some of these results are doubtful; see the notes after them."], "the_film's_bulk": {"lattice": "held at the film's in the plane", "atoms_in_its_cell": 12, "that_cell's_r²SCAN+rVV10_edges_A": [5.269, 5.059, 5.077], "angles_deg": [90.0, 90.0, 90.0], "gaps_eV": {"r²SCAN+rVV10": 4.65, "PBEsol": 4.06, "LDA": 4.02, "RPBE": 4.16, "TASK": 5.35, "HSE06": 5.77}, "the_polar_phase's_r²SCAN+rVV10_polarisation_across_the_film_uC_per_cm2": 54.3, "its_PBEsol_optical_permittivity": 5.43}, "the_electrodes": {"crystal": "rock-salt TiN", "face": "Ti-ended TiN(111)", "r²SCAN+rVV10_bulk_a_b_c_A": [4.222, 4.222, 4.222], "principal_strains_to_fit_the_film_percent": [1.9, 1.7], "atomic_planes": 7, "atoms_in_its_first_plane": {"Ti": 10}}, "against_the_polar_film": {"about": "Both capacitors have the same atoms and the polar bulk's lattice in the plane, and each has its own lowest interfaces.", "this_film": "It stays tetragonal.", "the_polar_film": "It stays polar, with 85% of the bulk's polarisation across its middle.", "energy_over_the_polar_capacitor_meV_per_formula_unit": {"r²SCAN+rVV10": -2.0, "PBEsol": 4.0, "LDA": 3.0, "RPBE": 8.0, "the_methods_agree_in_sign": "too close to tell", "PBEsol_on_a_finer_k-mesh": 5.0, "r²SCAN+rVV10_with_spin": -4.0}, "the_same_for_the_bulk_crystals_in_that_plane_meV_per_formula_unit": {"r²SCAN+rVV10": 33.0, "PBEsol": 36.0, "LDA": 33.0, "RPBE": 43.0}, "what_the_two_interfaces_and_the_field_add_to_that_difference_J_per_m2": {"r²SCAN+rVV10": -0.34, "PBEsol": -0.3, "LDA": -0.29, "RPBE": -0.33}}, "the_film": {"outcome": "It stays tetragonal.", "between_the_outermost_cation_planes_A": 17.54, "barriers_at_the_bottom_and_top_eV": {"HSE06's edges on r²SCAN+rVV10's line-up": {"for_electrons": [0.71, 0.72], "for_holes": [5.05, 5.05]}, "r²SCAN+rVV10": {"for_electrons": [0.29, 0.3], "for_holes": [4.35, 4.35]}, "PBEsol": {"for_electrons": [0.19, 0.19], "for_holes": [3.87, 3.86]}, "LDA": {"for_electrons": [0.17, 0.17], "for_holes": [3.85, 3.84]}, "RPBE": {"for_electrons": [0.2, 0.2], "for_holes": [3.95, 3.95]}, "TASK": {"for_electrons": [0.37, 0.38], "for_holes": [4.97, 4.96]}, "PBEsol_on_a_finer_k-mesh": {"for_electrons": [0.18, 0.18], "for_holes": [3.87, 3.87]}, "r²SCAN+rVV10_with_spin": {"for_electrons": [0.26, 0.27], "for_holes": [4.38, 4.38]}}, "upward_field_in_the_film_MV_per_cm": {"r²SCAN+rVV10": 0.0, "PBEsol": 0.0, "LDA": 0.0, "RPBE": 0.0, "TASK": 0.0}, "r²SCAN+rVV10_in_the_middle": {"upward_polarisation_of_its_structure_at_no_field_uC_per_cm2": 0.0, "upward_displacement_field_uC_per_cm2": 0.0, "strain_across_the_film_percent": 0.1}, "r²SCAN+rVV10_cation_planes_from_the_bottom": {"height_A": [0.0, 2.4, 4.96, 7.5, 10.04, 12.58, 15.14, 17.54], "cations'_offset_above_their_layer's_anions_A": [null, -0.01, 0.0, 0.0, 0.0, 0.0, 0.01, null], "that_offset_in_the_bulk_A": [0.0, 0.0, 0.0, 0.0, 0.0, 0.0, 0.0, 0.0], "states_at_the_Fermi_level_per_eV_and_cation": [0.33, 0.044, 0.0045, 0.00064, 0.00064, 0.0045, 0.044, 0.33], "cations'_mean_Bader_charge_e": [2.03, 2.67, 2.68, 2.68, 2.68, 2.68, 2.67, 2.03]}, "r²SCAN+rVV10_interfaces": {"bottom": {"outermost_cations_to_the_electrode's_first_plane_A": 2.66, "that_plane's_buckling_A": 0.17, "outermost_non-metals'_heights_beyond_those_cations_A": {"O": [1.34, 1.34, 1.36, 1.37, 1.49, 1.52]}, "contacts_from_the_film_to_the_electrode": [{"pair": "O–Ti", "per_nm2": 22.5, "shortest_and_mean_A": [2.09, 2.17]}, {"pair": "Zr–Ti", "per_nm2": 26.3, "shortest_and_mean_A": [2.86, 3.35]}], "Bader_charge_of_the_electrode's_nearer_half_e_per_nm2": 5.82, "outermost_non-metals'_mean_Bader_charges_e": {"O": -1.41}, "search": "PET-MAD relaxed 192 structures, and DFT tried 4. In J/m² over the chosen one they had 0.03, 0.02, 0.00, 0.11 in r²SCAN+rVV10, roughly, and -0.01, -0.01, 0.00, 0.06 on PET-MAD."}, "top": {"outermost_cations_to_the_electrode's_first_plane_A": 2.66, "that_plane's_buckling_A": 0.17, "outermost_non-metals'_heights_beyond_those_cations_A": {"O": [1.34, 1.34, 1.37, 1.37, 1.49, 1.51]}, "contacts_from_the_film_to_the_electrode": [{"pair": "O–Ti", "per_nm2": 22.5, "shortest_and_mean_A": [2.09, 2.17]}, {"pair": "Zr–Ti", "per_nm2": 26.3, "shortest_and_mean_A": [2.86, 3.35]}], "Bader_charge_of_the_electrode's_nearer_half_e_per_nm2": 5.83, "outermost_non-metals'_mean_Bader_charges_e": {"O": -1.41}, "search": "PET-MAD relaxed 192 structures, and DFT tried 4. In J/m² over the chosen one they had 0.01, 0.00, 0.02, 0.11 in r²SCAN+rVV10, roughly, and -0.01, 0.00, 0.01, 0.10 on PET-MAD."}}, "r²SCAN+rVV10_structure": {"formula": "O96Zr48Ti40N30", "cell_A": [[5.269, 0.0, 0.0], [0.0, 15.177, 0.0], [1.109, 2.208, 29.941]], "only_these_atoms_are_printed": "those from 0.7 Å inside the outermost cations' planes to 3.7 Å outside", "atoms_x_y_z_A": "Ti 3.45 3.01 -2.75; Ti 0.80 4.51 -2.75; Ti 3.40 6.03 -2.70; Ti 0.78 1.49 -2.69; Ti 0.80 10.60 -2.67; Ti 3.44 12.05 -2.65; Ti 3.46 9.02 -2.64; Ti 0.82 13.64 -2.60; Ti 0.70 7.57 -2.60; Ti 3.34 15.13 -2.58; O 1.67 3.01 -1.52; O 4.28 4.50 -1.49; O 4.23 7.43 -1.37; O 1.61 0.06 -1.36; O 4.22 1.57 -1.34; O 1.59 5.99 -1.34; Zr 2.53 7.67 -0.12; Zr 5.20 15.17 -0.10; Zr 5.12 10.25 0.00; Zr 2.51 12.67 0.01; Zr 0.14 5.17 0.10; Zr 2.83 2.56 0.11; Zr 5.12 2.61 17.44; Zr 2.53 15.17 17.44; Zr 0.17 7.67 17.54; Zr 2.82 10.10 17.54; Zr 2.75 5.17 17.64; Zr 0.14 12.67 17.67; O 3.72 3.58 18.88; O 1.09 14.35 18.88; O 1.07 5.10 18.91; O 3.72 12.90 18.92; O 3.66 0.65 19.04; O 1.01 2.15 19.06; Ti 4.61 5.21 20.13; Ti 1.98 12.77 20.14; Ti 1.86 6.70 20.15; Ti 4.49 11.31 20.18; Ti 4.51 8.28 20.20; Ti 1.87 9.73 20.22; Ti 1.89 3.66 20.24; Ti 4.54 14.30 20.24; Ti 4.49 2.14 20.30; Ti 1.87 0.64 20.30"}}, "notes_on_the_results": {"doubts": ["In this stack, in r²SCAN+rVV10 a band edge at a face is within 0.3 eV of the Fermi level or past it, so carriers may spill into the film and screen it more than they would with the true gap.", "In the capacitor that it's compared with, in r²SCAN+rVV10 a band edge at a face is within 0.3 eV of the Fermi level or past it, so carriers may spill into the film and screen it more than they would with the true gap.", "In the capacitor that it's compared with, the top face's electron barrier hardly rises from PBEsol to r²SCAN+rVV10, though the gap does, so electrons in the film probably pin it, and its value with HSE06's edges may be too high."]}, "run_times": ["r²SCAN+rVV10 relaxation of the film's bulk crystal in VASP, 2 runs (12 atoms): 286 to 608 s each on 32 vCPUs (AMD EPYC).", "r²SCAN+rVV10, PBEsol, LDA, RPBE, TASK band edges of the film's bulk crystal in VASP, 2 runs (12 atoms): 91 to 92 s each on 32 vCPUs (AMD EPYC).", "HSE06 band edges of the film's bulk crystal in VASP, 2 runs (12 atoms): 2,387 to 3,294 s each on 32 vCPUs (AMD EPYC).", "r²SCAN+rVV10 Berry phases and PBEsol optical permittivity of the film's bulk crystal in VASP (12 atoms): 736 s on 32 vCPUs (AMD EPYC).", "r²SCAN+rVV10 relaxation of an electrode's bulk crystal in VASP (8 atoms): 752 s on 16 vCPUs (AMD EPYC).", "search for an interface's structure with the learned potential PET-MAD, 4 runs (142 atoms): 682 to 1,004 s each on 32 vCPUs (AMD EPYC, Intel Xeon).", "first relaxation of a capacitor with the learned potential PET-MAD, 16 runs (178 to 214 atoms): 14 to 28 s each on 8 vCPUs (AMD EPYC, Intel Xeon).", "r²SCAN+rVV10 relaxation of a capacitor in VASP, with steps from PET-MAD, 16 runs (178 to 214 atoms): 2,758 to 12,395 s each on 32 vCPUs (AMD EPYC, Intel Xeon).", "r²SCAN+rVV10 single point of a capacitor in VASP, with Bader charges by critic2, 2 runs (214 atoms): 1,607 to 2,128 s each on 32 vCPUs (AMD EPYC, Intel Xeon).", "PBEsol, LDA, RPBE single points of a capacitor in VASP, 2 runs (214 atoms): 2,406 to 2,967 s each on 32 vCPUs (AMD EPYC).", "PBEsol single point of a capacitor in VASP, 2 runs (214 atoms): 3,107 to 3,545 s each on 32 vCPUs (AMD EPYC).", "r²SCAN+rVV10 single point of a capacitor with spin in VASP, 2 runs (214 atoms): 5,208 to 5,217 s each on 32 vCPUs (AMD EPYC, Intel Xeon).", "TASK single point of a capacitor in VASP, 2 runs (214 atoms): 1,663 to 2,896 s each on 32 vCPUs (AMD EPYC, Intel Xeon).", "r²SCAN+rVV10 band edges and Berry phase of a crystal that repeats the film's middle in VASP, 2 runs (12 atoms): 87 to 106 s each on 32 vCPUs (AMD EPYC)."]}